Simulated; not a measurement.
{"formula": "TaIrPd2", "space_group": "Amm2", "property": "Bader charges", "method": {"name": "r²SCAN, with Bader's analysis of the density", "program": "our DFT code", "known_error": "In our tests on over 100 crystals, our DFT code's and VASP's mean charges of an element differed by 0.01 e in the median, and by about 0.3 e at most, in perchlorates, where our DFT code's match a calculation with all the electrons."}, "notes": ["Sites are numbered by element in the order of the structure's list, and are given only where an element's atoms differ by 0.05 e or more.", "A Bader charge is not an oxidation state: in a salt it's usually smaller, and in an alloy it also counts how the atoms share the space.", "Our own script averages the atoms' charges, and gives any maximum of the density on a bond between two like atoms of a non-metal or metalloid to those atoms.", "Electrons between the atoms, as in an electride, count as an atom's unless the density has a maximum there.", "The values leave out spin–orbit coupling."], "values": {"mean_charges_e": {"Ta": 1.68, "Ir": -0.8, "Pd": -0.44}, "charges_of_unlike_sites_e": {"Pd1": -0.41, "Pd2": -0.43, "Pd3": -0.47}, "mean_basin_volumes_Å3": {"Ta": 12.3, "Pd": 15.2, "Ir": 17.6}}, "structure": {"cell": {"a": 4.495, "b": 5.613, "c": 9.545}, "sites": [["Ta", "2a", 0, 0, 0], ["Ta", "2b", 0.5, 0, 0.3196], ["Pd", "2a", 0, 0, 0.4949], ["Pd", "2b", 0.5, 0, 0.825], ["Pd", "4d", 0, 0.2488, 0.7459], ["Ir", "4e", 0.5, 0.2463, 0.5742]], "relaxed_in": "r²SCAN", "starting_structure": "a guess, made by putting other elements into a structure that a learned potential had relaxed, and scaling its cell"}, "ground_state": {"method": "r²SCAN", "program": "our DFT code", "energy_above_hull_meV_per_atom": 50, "magnetic_order": "none"}, "run_times": {"this_property": ["Our DFT code, r²SCAN single point with Bader charges (8 atoms, 756 k-points): 48 s on 4 vCPUs (AMD EPYC)."]}}